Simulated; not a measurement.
{"property": "ideal shear strength", "host": "Co", "host_structure": "hcp", "load": "shear on (1 0 -1 1) along [-1 2 -1 0]", "series": ["Ideal strengths of hcp Co", "The ideal strength of hcp crystals in shear on (1 0 -1 1) along [-1 2 -1 0]"], "definition": "The crystal's (1 0 -1 1) planes, whose normal is z, are sheared evenly towards [-1 2 -1 0], which is x, with its atoms and the other five stresses relaxed. The ideal strength is the first peak of the true stress against the engineering strain, along a path that keeps the cell's periodicity and the symmetry that the load leaves. It is an upper bound for a crystal with no defects, and real ones usually fail far below it.", "method": "PBEsol, r²SCAN and RPBE each relaxed the crystal and followed its own path, in VASP 6.6.1 (a patched build), in a cell of 2 atoms with 17,496 k-points and Methfessel–Paxton smearing of 0.16 eV. All values are from plane waves to 600 eV and the PAW dataset Co_sv_GW. Stresses were corrected for the basis's Pulay stress. An optimiser of ours relaxed whatever the load's symmetry leaves free, until what was left should change the stress by about 1% or 0.02 GPa, though a point, even the peak, can be some 6% high where the crystal is about to give way. The highest point was then nudged, within that symmetry, and relaxed again more tightly. A fall of under 2% or 0.12 GPa isn't counted as a peak. The peak is the highest calculated point, so its strain can be off by half a step, and its stress can be about 2% low. The runs had collinear spin, from a ferromagnetic start. PBEsol's path was tested near its highest stress, and further back if it was unstable there. The test took the phonons by finite displacements (Phonopy), at the 4 wavevectors of a supercell of 8 atoms with 891 k-points, and long waves in every direction from the elastic constants under that stress. It misses instabilities at other wavevectors, and any that has healed by that strain. Wavevectors are in the conventional cell's reciprocal vectors. There is no spin–orbit coupling, zero-point motion or temperature.", "known_errors": "On the cases calculated so far, the main method missed its check against published measurements, most of them taken from abstracts or at second hand: a crystal's lowest limit in shear differed from the stress at an indenter's first pop-in by 38% (1.9 GPa) at the median of 22 crystals, and was the higher in 12, and the order was right in 83% of the pairs whose measurements differ by over 30%. In a sample of cases, a finer k-mesh with less smearing moved most peaks by under 1%, but several metals' by up to 7%. Where a curve pauses, the mesh can also decide whether that pause counts as the first peak, and so change the value severalfold. Single points in a second code, our DFT code, on the same structures gave most peak stresses within 2%, and all over 1 GPa within 6%. A metal's first slope is less certain than its peak. r²SCAN overstates ferromagnetic metals' moments, so PBEsol is the main method here.", "doubts": ["r²SCAN wrongly puts hcp Co 33 meV an atom above fcc, and in it the basal planes gain about 4 meV an atom by pairing up, even with no load. Where the load's symmetry allows, its path falls into that form, so an early peak of its own is probably the functional's fault.", "Some of these results are doubtful; see the notes after them."], "peak_stress_GPa": {"PBEsol": 9.0, "r2SCAN": 4.26, "RPBE": 6.14}, "agreement": "The methods span 4.74 GPa, or 73% of their mean size.", "strain_at_the_peak_percent": {"PBEsol": 10.5, "r2SCAN": 5.7, "RPBE": 9.7}, "how_the_path_ends": {"PBEsol, r2SCAN and RPBE": "The stress passes through a smooth peak."}, "earlier_instability": "In PBEsol no tested phonon or long wave is clearly unstable at a strain of 10.5%, where the stress is 100% of its highest.", "peak_stress_over_modulus_under_this_load_PBEsol": 0.08, "unstrained_crystal": {"space_group": "P6_3/mmc (194)", "conventional_cell_to_which_the_indices_refer": {"PBEsol": {"a_ang": 2.457, "c_ang": 3.969, "gamma": 120.0}, "r2SCAN": {"a_ang": 2.469, "c_ang": 4.014, "gamma": 120.0}, "RPBE": {"a_ang": 2.516, "c_ang": 4.071, "gamma": 120.0}}, "modulus_under_this_load_from_the_elastic_constants_PBEsol_GPa": 113, "the_same_from_a_parabola_through_the_path's_first_three_points_PBEsol_GPa": 113, "structure_PBEsol": {"cell_ang": [[-1.229, -1.006, 1.876], [2.458, 0.0, 0.0], [0.0, 3.498, 1.876]], "atoms_ang": ["Co 1.229 0.539 1.094", "Co 0.000 1.953 2.657"]}}, "path_PBEsol": {"columns": ["strain_percent", "stress_GPa", "energy_meV_per_atom", "volume_change_percent", "strain_along_z_percent", "the_Co–Co_bond_that_stretches_most_ang", "moment_muB_per_cell"], "rows": ["0.0 | 0.0 | 0.0 | 0.0 | 0.0 | 2.458 | 3.14", "1.4 | 1.57 | 0.7 | 0.0 | 0.0 | 2.471 | 3.14", "3.5 | 3.85 | 4.4 | 0.1 | 0.1 | 2.494 | 3.15", "7.0 | 7.09 | 16.9 | 0.3 | 0.4 | 2.537 | 3.16", "8.8 | 8.23 | 25.7 | 0.4 | 0.5 | 2.56 | 3.17", "10.5 | 9.0 | 35.6 | 0.6 | 0.7 | 2.585 | 3.18", "12.2 | 8.76 | 46.0 | 0.8 | 0.7 | 2.609 | 3.2", "14.0 | 7.31 | 55.8 | 1.0 | 0.2 | 2.625 | 3.23"]}, "tests_of_stability_PBEsol": {"columns": ["strain_percent", "lowest_phonon", "stiffness_of_the_softest_long_wave_GPa"], "rows": ["10.5 | 3.61 THz at q = (0.5, 0, 0) | 16.6"]}, "path_r2SCAN_strain_percent_and_stress_GPa": "0.0 0.0; 1.4 1.31; 2.4 2.25; 3.0 2.69; 3.5 3.09; 4.4 3.67; 5.2 4.13; 5.7 4.26; 6.1 4.13", "path_RPBE_strain_percent_and_stress_GPa": "0.0 0.0; 1.4 1.22; 3.5 2.95; 7.0 5.28; 8.8 6.01; 9.7 6.14; 10.5 6.05; 10.9 5.95; 11.4 5.72; 12.2 5.09; 14.0 4.02", "at_the_highest_stress_PBEsol": {"space_group": "P-1 (2)", "stresses_xx_yy_zz_yz_xz_xy_GPa_tension_positive": [0.0, 0.0, 0.0, 0.0, 9.0, 0.0], "bonds_in_the_cell_with_their_lengths_unstrained_and_here_ang": ["2 Co–Co: 2.46 to 2.58", "1 Co–Co: 2.44 to 2.54", "1 Co–Co: 2.44 to 2.46", "2 Co–Co: 2.44 to 2.43", "2 Co–Co: 2.46 to 2.44", "1 Co–Co: 2.44 to 2.41", "1 Co–Co: 2.44 to 2.40", "2 Co–Co: 2.46 to 2.39"], "structure": {"cell_ang": [[-1.024, -1.055, 1.889], [2.438, 0.0, 0.0], [0.202, 3.48, 1.889]], "atoms_ang": ["Co 1.390 0.537 1.079", "Co 0.227 1.888 2.698"]}}, "notes_on_the_results": {"doubts": ["The functionals peak at very different strains, so they may not fail in the same way."]}, "run_times": ["PBEsol relaxation of the crystal, in VASP (2 atoms): 621 s on 16 vCPUs (AMD EPYC).", "PBEsol relaxations along the path, in VASP, 8 runs (2 atoms): 1,984 to 8,915 s each on 16 vCPUs (AMD EPYC, Intel Xeon).", "PBEsol phonons and stiffness of the unstrained crystal, in VASP (36 atoms): 15,939 s on 32 vCPUs (Intel Xeon).", "PBEsol phonons and stiffness of the strained crystal, in VASP (8 atoms): 16,120 s on 32 vCPUs (AMD EPYC).", "r²SCAN relaxation of the crystal, in VASP (2 atoms): 538 s on 16 vCPUs (AMD EPYC).", "r²SCAN relaxations along the path, in VASP, 2 runs (2 atoms): 20,791 to 22,055 s each on 32 vCPUs (AMD EPYC).", "r²SCAN relaxations along the path, in VASP, 8 runs (2 atoms): 6,094 to 20,707 s each on 16 vCPUs (AMD EPYC, Intel Xeon).", "relaxations along the path, in VASP, with no result as it passed its time limit: 36,004 s on 16 vCPUs (AMD EPYC).", "RPBE relaxation of the crystal, in VASP (2 atoms): 219 s on 16 vCPUs (AMD EPYC).", "RPBE relaxations along the path, in VASP, 11 runs (2 atoms): 3,566 to 17,699 s each on 16 vCPUs (AMD EPYC, Intel Xeon)."]}